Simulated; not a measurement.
{"material": "P6₃/m Si₃N₄(0001) on P6₃mc ZnS(0001)A [4H polytype]", "family": "junctions of semiconductors and insulators", "design": {"substrate": "ZnS P6_3mc", "film": "Si3N4", "fit": 1}, "method": "One abrupt interface between two stoichiometric slabs in vacuum, at 0 K, with the film strained to the substrate. Indices are on the axes of each space group's standard setting. Each crystal was relaxed beforehand in r²SCAN+rVV10 in VASP. The learned potential PET-MAD ranked its faces and endings, and with D3 chose the arrangement, and but for magnetic metals and some other magnets set the film's thinning and inner displacements and each slab's far face, which DFT holds as they are. r²SCAN+rVV10 in our DFT code (PAW, 480 eV, dipole correction) relaxed up to 6 Å on each side of the interface, and the same atoms of each slab alone, for up to three pairs of endings. The values are those of the pair with the highest work of separation less the cost of its two cuts, which is the potential's less what the bare slabs gain in DFT. A further search with PET-MAD and D3 then tried ZnS(0001)A with a further neutral ending. Its best pair of endings was relaxed in the same way, with its next if that was within 0.5 J/m², unless the potential put them over 1.5 J/m² behind the first search's best. They're ranked against single points of the first search's leading pair on that build, whose relaxed bare film they use where they share it. In that ranking the cuts' costs are from the bare slabs' DFT energies. Any lead of under 0.4 J/m² then counts as a tie, as does one against a further pair that rests on the cost of a slab whose two faces are unlike. Band edges are those of the unstrained bulk crystals in HSE06, plus any spin–orbit shift, lined up by the atoms' potentials in each slab's middle, and followed to the interface along any field there. The spin–orbit shifts of ZnS are from r²SCAN in VASP.", "check_against_measurements": {"summary": "The valence offsets were compared with published measurements on 103 pairs, whatever face was measured, and the conduction offsets on 40, many of them derived from measured gaps. They were 0.91 and 0.93 eV off (root mean square). Half of the valence offsets were within 0.38 eV, but 19 missed by over 1 eV, and the worst by 3.9 eV. Sorted afterwards, those with a face that is said to be made neutral by a partly filled plane, or with a warning of a field, did no better than predicting no change, and those with a gap of over 6 eV were about 1.2 eV off. The work and the dipole are unchecked. About a fifth of the library was added after this comparison: most of its magnets, ordered alloys and semimetals, every crystal of over 24 atoms, and those with Pr, Nd or a noble gas.", "properties": {"valence offset": {"bar": "missed, with a mean error in a change of 0.92 eV, against a bar of 0.35 and 1.76 for predicting no change", "least_change_taken_as_resolved": "0.95 eV"}, "conduction offset": {"bar": "missed, with a mean error in a change of 0.70 eV, against a bar of 0.35 and 1.42 for predicting no change", "least_change_taken_as_resolved": "0.95 eV"}}}, "warnings": ["Nothing tests how far the two crystals would react in time, or whether this interface could be grown. Other faces, endings or oxygen contents can give very different values."], "caution": "Some of these results are doubtful; see the notes after them.", "substrate": {"formula": "ZnS", "space_group": "P6_3mc", "lattice_lengths_A": [3.796, 3.796, 12.425], "face": "(0001)A", "cells_in_the_ending": 4, "outer_planes_before_relaxing": "Zn₃, S₄ at 0.8 Å", "on_the_relaxed_bare_face": "each element's outermost atom lies at a depth of 0.0 Å for Zn and 0.1 Å for S", "hse06_gap_eV": 3.44, "r2scan_rvv10_gap_without_spin_orbit_coupling_eV": 2.74, "spin_orbit_coupling_included": true, "bare_ionisation_energy_eV": 5.94, "bare_electron_affinity_eV": 2.5}, "film": {"formula": "Si3N4", "space_group": "P6_3/m", "lattice_lengths_A": [7.597, 7.597, 2.903], "face": "(0001)", "cells_in_the_ending": 1, "outer_planes_before_relaxing": "Si₃N₄, Si₃N₄ at 1.5 Å, Si₃N₄ at 2.9 Å", "on_the_relaxed_bare_face": "each element's outermost atom lies at a depth of 0.0 Å for N and 0.5 Å for Si", "note": "The lattice lengths are the unstrained crystal's, and the bare levels the strained film's.", "hse06_gap_eV": 5.78, "r2scan_rvv10_gap_without_spin_orbit_coupling_eV": 4.97, "spin_orbit_coupling_included": false, "bare_ionisation_energy_eV": 6.8, "bare_electron_affinity_eV": 1.01}, "fit": "1 cell of Si₃N₄(0001) on 4 of ZnS(0001)A, with [1-210] along [11-20], in 49.9 Å² and 155 atoms; the film is strained by −0.1% and −0.1% in the plane and +0.2% along its normal", "values": {"valence_offset_eV": 1.03, "conduction_offset_eV": 3.38, "work_of_separation_J_per_m2": 1.84, "shortest_distance_across_A": 1.92, "interface_dipole_eV": 1.89, "alignment": "staggered (type II), with the lower conduction edge in ZnS and the higher valence edge in Si₃N₄"}, "standard_errors": {}, "definitions": {"valence_offset_eV": "The film's valence edge less the substrate's.", "conduction_offset_eV": "The film's conduction edge less the substrate's.", "work_of_separation_J_per_m2": "The energy to part the interface into two relaxed slabs, with the film still strained.", "shortest_distance_across_A": "The shortest distance between an atom of the substrate and one of the film.", "interface_dipole_eV": "How far joining raises the film's levels against the substrate's, from where a common vacuum level puts them."}, "search": ["the learned potential PET-MAD, with D3's dispersion, relaxed 32 placings of 2 pairs of endings in its first search and 32 more in its further one, and has a work of separation of 1.96 J/m² for the reported placing", "ZnS(0001)A is made neutral by a partly filled outer plane, and ends, before relaxing and in 4 cells of its face, in Zn₃, S₄ at 0.8 Å", "Si₃N₄ ends, before relaxing and in one cell of its face, in Si₃N₄, Si₃N₄ at 1.5 Å, Si₃N₄ at 2.9 Å", "this ZnS is the 4H polytype, with four planes of anions to a repeat"], "other_endings": ["in the same functional, on the earlier build, with ZnS ending in S, Zn₄ at 2.3 Å, which ranks 0.43 J/m² behind: valence offset +1.19 eV, conduction offset +3.53 eV, dipole +1.05 eV and work of separation 1.54 J/m², with a bare ionisation energy of 6.96 eV for ZnS and N–S nearest across (its joined cell's furthest atom, of S, moved 1.39 Å; less sure, for a rearranged joined cell and a rearranged bare slab)", "in the same functional, on the earlier build, with ZnS ending in S, Zn₄ at 2.3 Å, in a second arrangement of those planes, which ranks 0.46 J/m² behind: valence offset −0.36 eV, conduction offset +1.98 eV, dipole −0.48 eV and work of separation 1.46 J/m², with a bare ionisation energy of 6.92 eV for ZnS and N–S nearest across (its joined cell's furthest atom, of S, moved 1.47 Å; less sure, for a rearranged joined cell and a rearranged bare slab)"], "bonding": "shortest distance across 1.92 Å (N–Zn, the film's atom first); contacts within 1.17 times their covalent radii and 0.7 Å of both atoms' shortest: N–Zn 6.0 per nm² at 1.92 Å, Si–S 6.0 per nm² at 2.33 Å", "structure": {"cell_A": [[7.592, 0.0, 0.0], [-3.796, 6.575, 0.0], [0.0, 0.0, 56.0]], "symbols": "Zn S S S S Zn Zn Zn Zn S S S S Zn Zn Zn Zn S S S S Zn Zn Zn Zn S S S S Zn Zn Zn Zn S S S S Zn Zn Zn Zn S S S S Zn Zn Zn Zn S S S S Zn Zn Zn Zn S S S S Zn Zn Zn Si Si Si N N N N Si Si Si N N N N Si Si Si N N N N Si Si Si N N N N Si Si Si N N N N Si Si Si N N N N Si Si Si N N N N Si Si Si N N N N Si Si Si N N N N Si Si Si N N N N Si Si Si N N N N Si Si Si N N N N Si Si Si N N N N", "substrate_atoms": 64, "positions_from_the_learned_potential_A": [[0.0, 2.19, 6.64], [-0.0, 0.12, 7.69], [-1.8, 3.23, 7.69], [3.79, 0.01, 7.4], [1.79, 3.24, 7.69], [1.79, 5.55, 8.31], [3.79, 2.08, 8.31], [-1.8, 5.54, 8.31], [-0.01, 2.2, 9.01], [1.89, 5.49, 10.72], [3.8, 2.19, 10.72], [-1.89, 5.48, 10.72], [0.0, 2.2, 11.19], [3.8, 6.48, 11.6], [5.61, 3.34, 11.61], [3.8, 0.0, 11.57], [1.98, 3.34, 11.6], [0.0, 0.0, 13.93], [-1.9, 3.29, 13.93], [0.0, 6.57, 13.93], [1.9, 3.29, 13.93], [5.69, 1.1, 14.7], [3.8, 4.38, 14.7], [1.9, 1.1, 14.7], [0.0, 4.38, 14.7], [5.69, 1.1, 17.04], [3.8, 4.38, 17.04], [1.9, 1.1, 17.04], [0.0, 4.38, 17.04], [0.0, 0.0, 17.81], [-1.9, 3.29, 17.81], [0.0, 6.57, 17.81], [1.9, 3.29, 17.81], [0.0, 0.0, 20.14], [-1.9, 3.29, 20.14], [0.0, 6.57, 20.14], [1.9, 3.29, 20.14], [1.9, 5.48, 20.92], [3.8, 2.19, 20.92], [-1.9, 5.48, 20.92], [0.0, 2.19, 20.92], [1.9, 5.48, 23.25], [3.8, 2.19, 23.25], [-1.9, 5.48, 23.25], [0.0, 2.19, 23.25], [0.0, 0.0, 24.03], [-1.9, 3.29, 24.03], [0.0, 6.57, 24.03], [1.9, 3.29, 24.03], [7.52, 0.03, 26.34], [-1.84, 3.33, 26.34], [3.79, 0.0, 26.44], [1.91, 3.21, 26.34], [5.67, 1.18, 27.15], [3.8, 4.38, 26.96], [1.83, 1.04, 27.15], [0.08, 4.36, 27.15], [5.52, 1.5, 29.53], [3.81, 4.38, 29.2], [1.65, 0.73, 29.54], [0.46, 4.34, 29.54], [-1.76, 5.09, 29.97], [2.19, 5.78, 29.97], [3.41, 2.28, 29.97], [6.17, 1.31, 48.89], [-0.03, 3.87, 48.89], [1.48, 1.39, 48.89], [0.01, 2.19, 49.36], [2.38, 6.31, 49.16], [-1.4, 4.65, 49.16], [2.84, 2.19, 49.16], [-2.21, 5.08, 47.76], [3.62, 2.68, 47.76], [2.42, 5.4, 47.76], [3.81, 4.39, 47.7], [1.32, 0.24, 47.66], [5.25, 2.03, 47.66], [1.05, 4.3, 47.66], [6.01, 1.48, 46.18], [0.19, 3.92, 46.18], [1.42, 1.17, 46.18], [0.01, 2.19, 46.24], [2.35, 6.34, 46.23], [-1.36, 4.66, 46.24], [2.84, 2.15, 46.24], [-2.2, 5.06, 44.77], [3.6, 2.67, 44.77], [2.43, 5.42, 44.77], [3.81, 4.38, 44.77], [1.41, 0.21, 44.76], [5.19, 1.98, 44.76], [1.03, 4.39, 44.76], [6.01, 1.52, 43.31], [0.22, 3.91, 43.32], [1.39, 1.15, 43.32], [0.01, 2.19, 43.32], [2.4, 6.37, 43.31], [-1.36, 4.61, 43.32], [2.79, 2.17, 43.32], [-2.19, 5.06, 41.86], [3.6, 2.67, 41.86], [2.43, 5.42, 41.86], [3.81, 4.38, 41.86], [1.42, 0.21, 41.86], [5.18, 1.96, 41.86], [1.03, 4.4, 41.86], [6.01, 1.52, 40.41], [0.22, 3.91, 40.41], [1.39, 1.15, 40.41], [0.01, 2.19, 40.41], [2.4, 6.37, 40.41], [-1.36, 4.61, 40.41], [2.79, 2.17, 40.41], [-2.19, 5.06, 38.96], [3.6, 2.67, 38.95], [2.43, 5.42, 38.95], [3.81, 4.38, 38.95], [1.42, 0.21, 38.96], [5.18, 1.96, 38.95], [1.03, 4.4, 38.95], [6.01, 1.52, 37.5], [0.22, 3.91, 37.5], [1.39, 1.15, 37.5], [0.01, 2.19, 37.5], [2.4, 6.37, 37.5], [-1.36, 4.61, 37.5], [2.79, 2.17, 37.5], [-2.2, 5.07, 36.06], [3.61, 2.67, 36.05], [2.42, 5.42, 36.05], [3.81, 4.38, 36.07], [1.41, 0.21, 36.05], [5.19, 1.97, 36.05], [1.03, 4.39, 36.05], [6.02, 1.5, 34.6], [0.2, 3.91, 34.6], [1.4, 1.17, 34.6], [0.01, 2.19, 34.6], [2.38, 6.35, 34.61], [-1.37, 4.63, 34.61], [2.81, 2.17, 34.61], [-2.22, 5.08, 33.15], [3.62, 2.68, 33.15], [2.42, 5.39, 33.15], [3.81, 4.38, 33.17], [1.4, 0.23, 33.13], [5.21, 1.98, 33.13], [1.02, 4.38, 33.13], [6.09, 1.42, 31.75], [0.09, 3.89, 31.75], [1.44, 1.27, 31.74], [0.01, 2.19, 31.7], [2.44, 6.34, 31.78], [-1.41, 4.58, 31.78], [2.79, 2.22, 31.78]], "relaxed_positions_A": [[0.0, 2.19, 6.64], [-0.0, 0.12, 7.69], [-1.8, 3.23, 7.69], [3.79, 0.01, 7.4], [1.79, 3.24, 7.69], [1.79, 5.55, 8.31], [3.79, 2.08, 8.31], [-1.8, 5.54, 8.31], [-0.01, 2.2, 9.01], [1.89, 5.49, 10.72], [3.8, 2.19, 10.72], [-1.89, 5.48, 10.72], [0.0, 2.2, 11.19], [3.8, 6.48, 11.6], [5.61, 3.34, 11.61], [3.8, 0.0, 11.57], [1.98, 3.34, 11.6], [0.0, 0.0, 13.93], [-1.9, 3.29, 13.93], [0.0, 6.57, 13.93], [1.9, 3.29, 13.93], [5.69, 1.1, 14.7], [3.8, 4.38, 14.7], [1.9, 1.1, 14.7], [0.0, 4.38, 14.7], [5.69, 1.1, 17.04], [3.8, 4.38, 17.04], [1.9, 1.1, 17.04], [0.0, 4.38, 17.04], [0.0, 0.0, 17.81], [-1.9, 3.29, 17.81], [0.0, 6.57, 17.81], [1.9, 3.29, 17.81], [0.0, 0.0, 20.14], [-1.9, 3.29, 20.14], [0.0, 6.57, 20.14], [1.9, 3.29, 20.14], [1.9, 5.48, 20.92], [3.8, 2.19, 20.92], [-1.9, 5.48, 20.92], [0.0, 2.19, 20.92], [1.9, 5.48, 23.25], [3.8, 2.19, 23.25], [-1.9, 5.48, 23.25], [0.0, 2.19, 23.25], [0.0, 0.0, 24.03], [-1.9, 3.29, 24.03], [0.0, 6.57, 24.03], [1.9, 3.29, 24.03], [7.52, 0.03, 26.33], [-1.83, 3.34, 26.33], [3.8, 0.0, 26.42], [1.91, 3.21, 26.33], [5.67, 1.18, 27.16], [3.8, 4.38, 26.98], [1.83, 1.03, 27.16], [0.09, 4.36, 27.16], [5.52, 1.5, 29.52], [3.81, 4.38, 29.21], [1.65, 0.73, 29.52], [0.45, 4.34, 29.52], [-1.75, 5.09, 29.97], [2.18, 5.79, 29.97], [3.4, 2.27, 29.97], [6.17, 1.31, 48.92], [-0.03, 3.87, 48.93], [1.48, 1.39, 48.93], [0.01, 2.19, 49.39], [2.38, 6.31, 49.2], [-1.4, 4.65, 49.2], [2.84, 2.19, 49.19], [-2.21, 5.08, 47.8], [3.62, 2.68, 47.79], [2.41, 5.4, 47.79], [3.81, 4.39, 47.74], [1.32, 0.24, 47.7], [5.25, 2.03, 47.69], [1.04, 4.3, 47.7], [6.01, 1.48, 46.22], [0.19, 3.92, 46.22], [1.42, 1.17, 46.22], [0.01, 2.19, 46.28], [2.35, 6.34, 46.27], [-1.37, 4.66, 46.27], [2.84, 2.15, 46.27], [-2.2, 5.06, 44.81], [3.6, 2.67, 44.81], [2.42, 5.42, 44.81], [3.81, 4.38, 44.81], [1.4, 0.21, 44.8], [5.19, 1.98, 44.79], [1.03, 4.39, 44.8], [6.01, 1.52, 43.35], [0.22, 3.91, 43.35], [1.39, 1.15, 43.36], [0.01, 2.19, 43.35], [2.39, 6.37, 43.35], [-1.36, 4.61, 43.36], [2.79, 2.17, 43.35], [-2.19, 5.06, 41.9], [3.6, 2.67, 41.9], [2.43, 5.42, 41.9], [3.81, 4.38, 41.9], [1.42, 0.21, 41.9], [5.18, 1.96, 41.9], [1.02, 4.41, 41.9], [6.01, 1.52, 40.44], [0.22, 3.91, 40.45], [1.39, 1.15, 40.45], [0.01, 2.19, 40.45], [2.39, 6.37, 40.44], [-1.36, 4.61, 40.45], [2.79, 2.17, 40.45], [-2.19, 5.06, 38.99], [3.6, 2.67, 38.99], [2.43, 5.42, 38.99], [3.81, 4.38, 38.99], [1.42, 0.21, 38.99], [5.18, 1.96, 38.99], [1.02, 4.41, 38.99], [6.01, 1.52, 37.54], [0.22, 3.91, 37.54], [1.39, 1.15, 37.54], [0.01, 2.19, 37.54], [2.39, 6.37, 37.54], [-1.36, 4.61, 37.54], [2.79, 2.17, 37.54], [-2.2, 5.06, 36.09], [3.6, 2.67, 36.09], [2.42, 5.42, 36.09], [3.81, 4.38, 36.09], [1.41, 0.21, 36.08], [5.19, 1.97, 36.08], [1.03, 4.39, 36.08], [6.02, 1.5, 34.63], [0.2, 3.91, 34.63], [1.4, 1.16, 34.63], [0.01, 2.19, 34.63], [2.38, 6.35, 34.64], [-1.37, 4.63, 34.64], [2.81, 2.16, 34.64], [-2.22, 5.08, 33.17], [3.62, 2.68, 33.17], [2.42, 5.39, 33.17], [3.81, 4.38, 33.18], [1.39, 0.23, 33.16], [5.21, 1.98, 33.15], [1.02, 4.37, 33.16], [6.09, 1.42, 31.78], [0.1, 3.89, 31.78], [1.44, 1.27, 31.78], [0.01, 2.19, 31.7], [2.42, 6.34, 31.79], [-1.4, 4.6, 31.79], [2.8, 2.2, 31.79]], "largest_force_eV_per_A": 0.066}, "notes_on_the_results": {"warnings": ["ZnS's bare levels, and so the dipole, are those of its partly filled plane, and may be far from a real surface's. So may the line-up, where the crystals hardly bond.", "The joined cell has rearranged, moving an atom of Zn in ZnS by 2.3 Å, and another search could end elsewhere.", "Alone, the slab of ZnS has rearranged, moving an atom of Zn by 2.4 Å, much as in the joined cell. Its bare levels are that slab's, and the work is measured against it.", "The comparison with measurements was made on an earlier build than this pair's runs, and wasn't repeated on theirs."]}, "run_times": ["structure search with the learned potential PET-MAD and D3 (155 atoms): 405 s on 16 vCPUs (AMD EPYC).", "r²SCAN+rVV10 potentials and edges of a bulk crystal in our DFT code, 2 runs (8 to 14 atoms): 7 s each on 16 vCPUs (AMD EPYC).", "HSE06 band edges of a bulk crystal in our DFT code, 2 runs (8 to 14 atoms): 12 to 20 s each on 16 vCPUs (AMD EPYC, Intel Xeon).", "r²SCAN+rVV10 relaxation of a slab in our DFT code, 5 runs (64 to 155 atoms): 52 to 382 s each on 16 vCPUs (AMD EPYC).", "r²SCAN+rVV10 single point of a slab in our DFT code, 5 runs (64 to 155 atoms): 26 to 126 s each on 16 vCPUs (AMD EPYC).", "structure search with the learned potential PET-MAD and D3 (155 atoms): 573 s on 16 vCPUs (Intel Xeon).", "r²SCAN+rVV10 single point of a slab in our DFT code, 2 runs (155 atoms): 267 to 339 s each on 16 vCPUs (Intel Xeon).", "r²SCAN+rVV10 single point of a slab in our DFT code, 3 runs (64 to 91 atoms): 67 to 110 s each on 8 vCPUs (Intel Xeon).", "potentials and band edges of a bulk crystal in our DFT code, in r²SCAN+rVV10, 2 runs (8 to 14 atoms): 7 to 9 s each on 16 vCPUs (Intel Xeon).", "r²SCAN+rVV10 relaxation of a slab in our DFT code (155 atoms): 212 s on 32 vCPUs (AMD EPYC).", "r²SCAN+rVV10 relaxation of a slab in our DFT code (64 atoms): 41 s on 16 vCPUs (AMD EPYC).", "energies of bare slabs, with their faces cut and relaxed, in the learned potential PET-MAD with D3 (64 atoms): 49 s on 4 vCPUs (Intel Xeon).", "HSE06 band edges of ZnS, at listed points and over the zone, in our DFT code (8 atoms): 13 s on 16 vCPUs (AMD EPYC).", "HSE06 band edges of Si₃N₄, at listed points and over the zone, in our DFT code (14 atoms): 13 s on 16 vCPUs (Intel Xeon)."]}